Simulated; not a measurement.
{"property": "segregation of a dopant, solute or vacancy to a planar fault", "host": "GaN", "host_structure": "zinc-blende", "fault": "intrinsic stacking fault on (1 1 1)", "guest": "Al on a site of Ga, neutral", "series": ["Guests on sites of Ga at the intrinsic stacking fault on (1 1 1) in zinc-blende GaN"], "definition": "A segregation energy is that of the cell with the guest at a site, less that with it at the reference, 10.1 Å from the fault's middle. A negative one means that the fault binds the guest. The record is for this charge alone, which needn't be the stable one.", "method": "r²SCAN, with plane waves and PAW, in a fixed periodic cell of 192 sites, in which the faults lie 21 Å apart and the guest 11.0 Å from its images. The learned potential PET-MAD, which knows no charge, relaxed 24 starts, with the guest or its neighbours pushed off each site. r²SCAN relaxed every atom, from each ideal site, shaken and without symmetry. The plane waves faded out smoothly about a cutoff of 510 eV, with Gaussian smearing of 0.01 eV, and energies are taken to zero width. The k-mesh was 2×2×1, shifted off Γ. The DFT code's search for lower electronic states ran on each final structure, and included magnetic ones. HSE06 and PBEsol repeated the main sites as single points on r²SCAN's structures, at 480 and 480 eV. The structures were scaled by 1.000 for PBEsol, which brings the pure host to that functional's own volume. There is no spin–orbit coupling, and no vibration or temperature. Neighbours are listed out to 2.38 Å, or to 1.22 times the nearest one's distance if that is more.", "known_errors": "No segregation energy has been checked against a measurement. Wider or longer cells moved ten guests' energies by 0.003 eV (3%) on average, and at most by 0.019. A search with about three times the starts, and harder shakes, changed one of 32 cases drawn at random by over 0.01 eV: an interstitial H, by 0.08. None of those guests had a lone pair.", "segregation_energy_on_the_site_nearest_the_fault's_middle_eV": {"r2SCAN": -0.014, "HSE06": -0.015, "PBEsol": -0.013}, "agreement": "The methods agree on the sign. They span 0.002, or 14% of their mean size.", "sites": [{"height_ang": 0.32, "segregation_energy_eV": {"r2SCAN": -0.014, "HSE06": -0.015, "PBEsol": -0.013}, "r2SCAN": {"without_the_guest": {"stacking": "hexagonal", "neighbours_ang": "4 N at 1.947", "bader_charge_e": 1.67}, "neighbours_ang": "4 N at 1.897", "move_off_the_site_ang": 0.01, "bader_charge_e": 2.5, "gap_on_a_mesh_that_misses_the_band_edges_eV": 3.04}}, {"height_ang": -2.27, "segregation_energy_eV": {"r2SCAN": -0.002, "HSE06": -0.002, "PBEsol": -0.001}, "r2SCAN": {"without_the_guest": {"stacking": "hexagonal", "neighbours_ang": "4 N at 1.948", "bader_charge_e": 1.66}, "neighbours_ang": "4 N at 1.897", "move_off_the_site_ang": 0.0, "bader_charge_e": 2.5, "gap_on_a_mesh_that_misses_the_band_edges_eV": 3.04}}, {"height_ang": 2.92, "segregation_energy_eV": {"r2SCAN": -0.014}, "r2SCAN": {"without_the_guest": {"stacking": "cubic", "neighbours_ang": "4 N at 1.947", "bader_charge_e": 1.66}, "neighbours_ang": "3 N at 1.895, 1 N at 1.900", "move_off_the_site_ang": 0.01, "bader_charge_e": 2.5, "gap_on_a_mesh_that_misses_the_band_edges_eV": 3.05}}, {"height_ang": -4.87, "segregation_energy_eV": {"r2SCAN": -0.002}, "r2SCAN": {"without_the_guest": {"stacking": "cubic", "neighbours_ang": "4 N at 1.948", "bader_charge_e": 1.66}, "neighbours_ang": "4 N at 1.896", "move_off_the_site_ang": 0.0, "bader_charge_e": 2.49, "gap_on_a_mesh_that_misses_the_band_edges_eV": 3.04}}, {"height_ang": 8.11, "segregation_energy_eV": {"r2SCAN": 0.0}, "r2SCAN": {"without_the_guest": {"stacking": "cubic", "neighbours_ang": "4 N at 1.948", "bader_charge_e": 1.66}, "neighbours_ang": "4 N at 1.896", "move_off_the_site_ang": 0.0, "bader_charge_e": 2.49, "gap_on_a_mesh_that_misses_the_band_edges_eV": 3.05}}, {"height_ang": -10.06, "role": "the reference", "stands_at_eV": 0.0, "r2SCAN": {"without_the_guest": {"stacking": "cubic", "neighbours_ang": "4 N at 1.948", "bader_charge_e": 1.66}, "neighbours_ang": "4 N at 1.896", "move_off_the_site_ang": 0.0, "bader_charge_e": 2.49, "gap_on_a_mesh_that_misses_the_band_edges_eV": 3.05}}], "change_in_the_fault's_energy_for_each_percent_of_those_sites_mJ_per_m2": {"about": "It's an estimate for dilute guests spread at random, with no segregation. One part sums the energies on the 4 atomic planes of Ga nearest the fault, and is uncertain by about 0.4, from the reference alone. The other is from the fault's own stress, as each per cent changes the lattice by −0.029%, taken as alike along all axes.", "r2SCAN": -0.5, "its_parts": {"from_the_sites": -0.6, "from_the_lattice": 0.1}}, "relaxation_volume_at_the_reference_from_the_cell's_pressure_r2SCAN_ang3": -2.0, "clean_fault_r2SCAN": {"energy_mJ_per_m2": -52.3, "expansion_along_the_normal_ang": -0.007, "volume_for_each_site_ang3": 11.38}, "perfect_crystal_r2SCAN": {"space_group": "F-43m (216)", "unstrained_cell_to_which_the_indices_refer": {"a_ang": 4.499, "b_ang": 4.499, "c_ang": 4.499, "alpha": 90.0, "beta": 90.0, "gamma": 90.0}, "bulk_modulus_at_fixed_shape_and_sites_GPa": 196, "unstrained_gap_eV": 2.18}, "structures_r2SCAN": {"about": "The atoms are those nearest the guest, in Å from it, with z along the fault's normal.", "cell_ang": [[9.543, -5.51, 0.0], [0.0, 11.019, 0.0], [0.0, 0.0, 20.771]], "at_a_height_of_0.32_ang": ["Al 0.000 0.000 0.000", "N -1.551 -0.895 -0.624", "N 0.000 1.791 -0.624", "N 1.551 -0.895 -0.624", "N 0.000 0.000 1.899", "Ga -1.586 -0.916 -2.578", "Ga 0.000 1.832 -2.578", "Ga 1.586 -0.916 -2.578", "Ga -1.583 -0.914 2.588", "Ga 0.000 1.828 2.588", "Ga 1.583 -0.914 2.588", "Ga 1.586 2.746 0.006", "Ga 3.171 0.000 0.006", "Ga -1.586 -2.746 0.005", "Ga 1.586 -2.746 0.006", "Ga -3.171 0.000 0.005", "Ga -1.585 2.746 0.006", "N 0.000 0.000 -3.239"], "at_the_reference": ["Al 0.000 0.000 0.000", "N 1.549 0.894 -0.630", "N 0.000 -1.788 -0.630", "N -1.549 0.894 -0.630", "N 0.000 0.000 1.897", "Ga -1.584 -0.914 2.587", "Ga 1.584 -0.914 2.587", "Ga 0.000 1.829 2.587", "Ga 1.585 0.915 -2.586", "Ga 0.000 -1.831 -2.586", "Ga -1.585 0.915 -2.586", "Ga 1.586 2.745 -0.001", "Ga 3.170 0.001 -0.001", "Ga -1.585 -2.746 -0.001", "Ga 1.584 -2.746 -0.001", "Ga -3.170 0.001 -0.001", "Ga -1.586 2.745 -0.001"]}, "run_times": ["r²SCAN relaxation of the perfect crystal, in the DFT code (2 atoms): 8 s on 8 vCPUs (AMD EPYC).", "r²SCAN relaxation of a fault, with single points of it and of the perfect crystal, in the DFT code (16 atoms): 32 s on 16 vCPUs (AMD EPYC).", "a search of a guest's sites and forms on the learned potential PET-MAD (192 atoms): 103 s on 16 vCPUs (AMD EPYC).", "r²SCAN runs of the wide cell without a guest, in the DFT code, 2 runs (192 atoms): 32 to 72 s each on 16 vCPUs (AMD EPYC, Intel Xeon).", "r²SCAN relaxation and single point of a guest at one site, in the DFT code, 6 runs (192 atoms): 200 to 697 s each on 16 vCPUs (AMD EPYC, Intel Xeon).", "HSE06 single points on r²SCAN's structures, in the DFT code (192 atoms): 52 s on one H100.", "PBEsol search for the perfect crystal's volume, in the DFT code (2 atoms): 4 s on 8 vCPUs (AMD EPYC).", "PBEsol single points on r²SCAN's structures, in the DFT code, 3 runs (192 atoms): 119 to 202 s each on 16 vCPUs (AMD EPYC 9755, Intel Xeon)."]}